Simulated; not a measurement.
{"material": "amorphous Mg₅₉Si₄₁ oxynitride with 10% N", "family": "silicate, aluminate and oxynitride glasses", "design": {"Al": 0, "Mg": 59, "Sr": 0, "La": 0, "Y": 0, "Sc": 0, "Ta": 0, "Ti": 0, "nitrogen": 10}, "nominal_atomic_percent": {"Mg": 25.18, "Si": 17.5, "O": 51.59, "N": 5.73}, "method": "One small cell of this glass, which a learned potential quenched from the melt. r²SCAN in the DFT code relaxed the atoms without spin, in a cell whose volume the potential had set, and HSE06 was run on the result. A gap lies between a cell's highest filled and lowest empty levels at Γ, so tail and defect states count. The formation energy is from the elements' crystals and O₂ and N₂ molecules, with no correction. The quench is many orders of magnitude faster than any real melt's, and the glass has no hydrogen or pores, so a deposited film may be denser or lighter. This composition may crystallise, unmix or lose nitrogen when it is really melted.", "check_against_measurements": "None of these values has been checked against measurements.", "atoms_in_the_cell": {"Mg": 20, "N": 4, "O": 42, "Si": 14}, "shows_crystalline_order": false, "formation_energy_ev_per_atom": -2.749, "r2scan_gap_ev": 3.58, "hse06_gap_ev": 4.508, "relaxation": {"converged": true, "steps": 5, "energy_change_ev": -0.072, "largest_force_left_ev_per_angstrom": 0.055}, "structure_from_the_learned_potential": {"cubic_cell_side_angstrom": 9.861, "positions_angstrom": {"Mg": [[3.593, 3.114, 5.051], [8.299, 2.76, 1.189], [9.19, 6.967, 5.14], [9.25, 4.06, 5.703], [6.133, 5.272, 6.341], [8.266, 5.866, 8.227], [0.91, 5.863, 0.273], [3.412, 4.404, 0.652], [0.687, 1.251, 3.92], [3.308, 1.005, 2.362], [7.858, 0.268, 5.789], [2.96, 1.153, 9.244], [5.005, 0.068, 4.65], [1.587, 5.439, 3.633], [2.879, 5.713, 6.897], [2.424, 9.08, 6.348], [6.927, 0.199, 0.197], [6.05, 5.482, 0.877], [9.533, 8.114, 0.878], [5.859, 3.009, 3.032]], "N": [[8.922, 2.029, 6.793], [5.913, 8.906, 8.672], [9.289, 4.067, 8.701], [6.622, 9.143, 3.724]], "O": [[6.924, 1.594, 2.122], [5.613, 4.226, 4.641], [4.48, 1.748, 3.783], [7.493, 4.415, 2.08], [8.136, 5.606, 6.274], [4.212, 3.733, 7.018], [1.199, 4.364, 6.527], [5.034, 1.674, 8.625], [1.138, 7.335, 4.064], [2.742, 2.447, 1.066], [5.063, 4.04, 9.622], [7.912, 6.741, 3.615], [9.542, 4.871, 3.876], [3.25, 5.209, 4.661], [1.334, 0.854, 5.803], [8.666, 0.851, 4.042], [3.22, 7.581, 2.411], [4.656, 4.756, 2.312], [1.459, 7.475, 6.996], [0.153, 2.417, 1.905], [3.509, 9.654, 0.752], [9.355, 7.384, 8.831], [6.311, 7.242, 1.67], [4.704, 6.649, 7.203], [3.533, 0.03, 7.63], [5.919, 0.496, 6.335], [1.745, 9.754, 2.97], [1.741, 4.71, 1.771], [6.748, 3.51, 7.625], [3.385, 8.782, 4.725], [7.816, 1.85, 9.372], [2.097, 4.829, 8.914], [4.112, 7.083, 9.781], [6.53, 6.241, 8.948], [1.485, 2.262, 8.149], [8.932, 8.502, 6.372], [9.316, 6.244, 1.502], [1.976, 2.827, 3.643], [0.536, 9.764, 8.1], [1.592, 7.736, 0.466], [8.335, 9.463, 1.531], [5.39, 6.763, 4.14]], "Si": [[1.033, 3.891, 8.089], [8.201, 2.816, 8.144], [8.561, 5.503, 2.707], [6.496, 7.56, 3.207], [4.674, 5.337, 3.849], [3.129, 8.073, 0.826], [2.316, 8.351, 3.571], [5.201, 3.277, 8.222], [1.582, 3.095, 2.068], [5.332, 7.3, 8.595], [5.146, 0.21, 7.74], [7.671, 0.307, 2.874], [0.133, 8.226, 7.597], [0.552, 1.271, 7.145]]}}, "structure_relaxed_by_dft": {"cubic_cell_side_angstrom": 9.861, "positions_angstrom": {"Mg": [[3.604, 3.088, 5.03], [8.295, 2.747, 1.198], [9.185, 6.995, 5.147], [9.252, 4.086, 5.708], [6.15, 5.315, 6.308], [8.269, 5.88, 8.23], [0.911, 5.84, 0.281], [3.422, 4.388, 0.666], [0.688, 1.231, 3.909], [3.318, 0.975, 2.347], [7.833, 0.281, 5.782], [2.942, 1.14, 9.241], [4.989, 0.039, 4.657], [1.589, 5.432, 3.653], [2.937, 5.67, 6.935], [2.408, 9.064, 6.355], [6.957, 0.172, 0.163], [6.051, 5.494, 0.886], [9.554, 8.117, 0.887], [5.852, 2.996, 3.039]], "N": [[8.925, 2.053, 6.785], [5.904, 8.918, 8.651], [9.302, 4.089, 8.684], [6.608, 9.145, 3.724]], "O": [[6.904, 1.583, 2.112], [5.624, 4.217, 4.64], [4.479, 1.721, 3.774], [7.495, 4.409, 2.082], [8.145, 5.628, 6.28], [4.223, 3.724, 7.005], [1.214, 4.389, 6.522], [5.031, 1.679, 8.629], [1.138, 7.327, 4.066], [2.735, 2.439, 1.076], [5.063, 4.048, 9.612], [7.914, 6.738, 3.619], [9.541, 4.856, 3.871], [3.268, 5.202, 4.655], [1.324, 0.851, 5.8], [8.649, 0.875, 4.028], [3.235, 7.594, 2.415], [4.662, 4.753, 2.323], [1.41, 7.499, 7.001], [0.155, 2.414, 1.895], [3.489, 9.639, 0.734], [9.315, 7.426, 8.83], [6.281, 7.229, 1.688], [4.721, 6.636, 7.221], [3.524, 0.043, 7.614], [5.893, 0.538, 6.33], [1.746, 9.739, 2.967], [1.758, 4.706, 1.78], [6.761, 3.536, 7.639], [3.37, 8.768, 4.74], [7.834, 1.847, 9.368], [2.112, 4.82, 8.908], [4.124, 7.074, 9.781], [6.547, 6.246, 8.97], [1.492, 2.276, 8.136], [8.909, 8.534, 6.366], [9.321, 6.23, 1.505], [1.964, 2.826, 3.645], [0.519, 9.789, 8.108], [1.604, 7.699, 0.454], [8.337, 9.458, 1.54], [5.403, 6.747, 4.167]], "Si": [[1.039, 3.907, 8.074], [8.217, 2.833, 8.149], [8.558, 5.5, 2.714], [6.491, 7.556, 3.209], [4.693, 5.329, 3.856], [3.138, 8.054, 0.823], [2.317, 8.342, 3.575], [5.214, 3.271, 8.212], [1.572, 3.095, 2.077], [5.351, 7.3, 8.609], [5.131, 0.225, 7.731], [7.659, 0.304, 2.866], [0.095, 8.256, 7.596], [0.547, 1.282, 7.141]]}}, "run_times": ["a learned potential's quench at 7 K/ps in LAMMPS, 4 melts to a run, 4 runs (396 to 403 atoms): 5,246 to 5,516 s each on 4 vCPUs (AMD EPYC).", "a learned potential's quench of 6 small cells in LAMMPS (80 atoms): 216 s on 4 vCPUs (AMD EPYC).", "r²SCAN relaxation, 6 runs (77 to 82 atoms): 23 to 71 s each on 16 vCPUs (Intel Xeon).", "r²SCAN single point, 6 runs (77 to 82 atoms): 8 to 14 s each on 16 vCPUs (Intel Xeon).", "HSE06 single point, 6 runs (77 to 82 atoms): 23 to 40 s each on 16 vCPUs (Intel Xeon)."]}